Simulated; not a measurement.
{"material": "amorphous Ge₂₈Sb₁₇S₅₅", "family": "chalcogenide glasses", "design": {"Ge": 28, "As": 0, "Sb": 17, "Si": 0, "Ga": 0, "chalcogens": {"S": 100}}, "nominal_atomic_percent": {"Ge": 28, "Sb": 17, "S": 55.0}, "method": "One small cell of this glass, which a learned potential quenched from the melt. r²SCAN-D3 in the DFT code relaxed the atoms without spin, in a cell whose volume the potential had set, and HSE06 was run on the result. A gap lies between a cell's highest filled and lowest empty levels at Γ. The gap without tail states leaves about four orbitals per hundred atoms out of each band. The formation energy is from the elements' crystals, with no correction. The quench is many orders of magnitude faster than any real melt's, and the glass has no hydrogen or pores, so a deposited film may be denser or lighter. This composition may crystallise or unmix when it is really melted. In tests r²SCAN-D3 lowered the potential's resting cells by 20 to 75 meV/atom, so the potential's structures are approximate.", "check_against_measurements": "None of these values has been checked against measurements.", "atoms_in_the_cell": {"Ge": 23, "S": 45, "Sb": 14}, "shows_crystalline_order": false, "formation_energy_ev_per_atom": -0.207, "r2scan_gap_ev": 0.935, "r2scan_gap_without_tail_states_ev": 1.921, "hse06_gap_ev": 1.309, "hse06_gap_without_tail_states_ev": 2.374, "relaxation": {"converged": true, "steps": 22, "energy_change_ev": -3.553, "largest_force_left_ev_per_angstrom": 0.032}, "structure_from_the_learned_potential": {"cubic_cell_side_angstrom": 13.028, "positions_angstrom": {"Ge": [[1.267, 3.909, 4.089], [11.144, 0.426, 0.332], [2.422, 9.549, 7.496], [0.995, 1.208, 2.223], [5.64, 2.308, 12.486], [9.681, 10.159, 10.29], [3.299, 4.661, 6.659], [12.64, 6.799, 12.611], [4.935, 12.853, 10.06], [8.562, 12.026, 7.52], [1.665, 11.825, 9.871], [2.855, 5.858, 12.69], [8.861, 2.271, 0.268], [9.232, 0.2, 4.012], [1.8, 11.823, 4.824], [4.468, 10.01, 3.149], [4.578, 12.17, 6.721], [6.923, 6.416, 7.207], [12.658, 9.818, 10.848], [12.293, 11.341, 2.685], [10.305, 6.058, 2.028], [2.609, 2.005, 11.451], [6.717, 4.493, 4.225]], "S": [[5.196, 7.32, 8.407], [8.372, 8.315, 10.259], [3.285, 0.063, 8.329], [7.658, 9.757, 7.053], [4.931, 2.238, 10.358], [12.083, 1.861, 10.799], [5.577, 8.014, 11.902], [0.832, 5.005, 0.08], [11.385, 10.166, 8.869], [6.12, 6.784, 5.1], [10.572, 6.023, 12.806], [0.275, 8.423, 0.978], [7.33, 11.887, 3.732], [11.191, 2.25, 7.381], [0.912, 11.029, 6.731], [12.688, 5.398, 5.008], [8.566, 2.275, 2.614], [4.41, 9.94, 6.502], [0.164, 4.721, 8.977], [4.701, 11.479, 1.353], [6.427, 4.299, 0.085], [10.128, 12.097, 2.097], [0.003, 0.087, 4.203], [6.484, 0.123, 7.262], [8.287, 11.851, 9.929], [8.541, 4.048, 5.694], [2.933, 5.629, 4.414], [2.849, 9.807, 9.665], [1.912, 2.886, 6.089], [10.766, 10.145, 12.211], [12.922, 7.521, 10.547], [1.595, 7.498, 7.227], [3.059, 12.688, 11.644], [9.552, 4.363, 9.65], [8.08, 6.501, 2.077], [2.067, 10.237, 3.333], [4.157, 7.92, 2.078], [7.07, 0.676, 12.998], [9.801, 7.476, 5.068], [12.023, 2.343, 1.521], [3.687, 0.06, 4.86], [3.281, 5.313, 10.575], [0.284, 12.358, 0.823], [5.245, 3.377, 5.859], [3.686, 2.288, 0.626]], "Sb": [[6.372, 9.556, 9.325], [5.74, 0.257, 2.583], [11.073, 4.83, 7.734], [9.939, 1.937, 9.646], [9.204, 7.797, 7.503], [11.666, 8.325, 2.832], [1.116, 7.379, 4.801], [5.658, 5.93, 10.55], [7.839, 8.209, 3.818], [0.361, 2.315, 8.68], [7.022, 3.749, 7.583], [3.348, 8.506, 12.879], [4.404, 4.69, 1.54], [10.623, 3.593, 3.322]]}}, "structure_relaxed_by_dft": {"cubic_cell_side_angstrom": 13.028, "positions_angstrom": {"Ge": [[1.262, 3.707, 4.242], [10.94, 0.963, 0.604], [2.173, 9.828, 7.227], [1.082, 2.014, 2.365], [5.776, 2.357, 12.471], [9.693, 10.009, 10.366], [3.29, 4.666, 6.434], [12.71, 6.693, 12.719], [4.657, 12.492, 10.166], [8.607, 11.949, 7.612], [1.094, 11.716, 10.084], [3.031, 5.856, 12.878], [9.082, 2.501, 12.736], [9.417, 0.628, 4.084], [1.932, 12.057, 4.61], [4.698, 10.139, 3.292], [4.544, 12.362, 6.828], [7.036, 6.265, 7.22], [12.609, 9.714, 11.03], [12.516, 11.663, 2.124], [10.3, 6.191, 2.094], [2.6, 1.819, 11.591], [6.458, 3.618, 4.617]], "S": [[5.292, 7.313, 8.27], [8.359, 8.147, 10.064], [3.232, 0.145, 8.409], [7.67, 9.706, 7.001], [4.854, 1.934, 10.497], [11.576, 1.327, 10.521], [5.651, 8.05, 11.821], [1.035, 4.976, 0.251], [11.402, 10.003, 8.977], [6.217, 6.195, 5.105], [10.673, 5.861, 12.913], [0.23, 8.419, 0.994], [7.547, 12.206, 3.983], [11.348, 2.298, 7.065], [0.892, 11.521, 6.503], [12.826, 5.42, 4.612], [8.615, 2.493, 2.733], [4.341, 10.133, 6.601], [0.069, 4.455, 9.232], [4.993, 11.539, 1.4], [6.614, 4.391, 12.727], [10.236, 12.421, 2.116], [0.24, 0.339, 3.87], [6.517, 0.057, 7.516], [8.256, 11.647, 10.005], [8.329, 3.255, 5.977], [3.191, 4.884, 3.917], [2.303, 9.78, 9.434], [1.82, 2.857, 6.229], [10.654, 9.842, 12.307], [0.082, 7.448, 10.702], [1.289, 7.896, 6.597], [2.794, 12.483, 11.722], [9.441, 4.407, 9.527], [8.102, 6.759, 1.801], [2.261, 10.332, 3.299], [4.437, 7.992, 2.161], [7.292, 0.819, 13.007], [9.672, 7.487, 4.91], [11.974, 2.785, 1.799], [3.856, 0.195, 4.841], [3.479, 5.168, 10.776], [12.887, 12.95, 0.196], [5.073, 3.109, 6.515], [3.957, 2.352, 0.789]], "Sb": [[6.338, 9.419, 9.24], [6.07, 0.347, 2.514], [11.174, 4.642, 7.742], [9.291, 1.889, 9.958], [9.273, 7.804, 7.404], [11.541, 8.505, 2.877], [1.046, 7.561, 4.084], [5.78, 5.885, 10.592], [7.533, 7.964, 3.815], [0.112, 2.044, 8.725], [7.058, 3.678, 8.045], [3.488, 8.485, 13.008], [4.684, 4.715, 1.697], [10.525, 3.854, 3.583]]}}, "run_times": ["a learned potential's quench at 0.5 K/ps in LAMMPS, 4 melts to a run, 4 runs (400 atoms): 6,398 to 7,802 s each on 4 vCPUs (AMD EPYC).", "a learned potential's quench of 6 small cells in LAMMPS (82 atoms): 277 s on 4 vCPUs (AMD EPYC).", "r²SCAN-D3 relaxation, 6 runs (82 atoms): 118 to 686 s each on 16 vCPUs (AMD EPYC, Intel Xeon).", "r²SCAN-D3 single point, 6 runs (82 atoms): 7 to 17 s each on 16 vCPUs (AMD EPYC, Intel Xeon).", "HSE06 single point, 6 runs (82 atoms): 14 to 41 s each on 16 vCPUs (AMD EPYC, Intel Xeon)."]}